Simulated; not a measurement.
{"formula": "Cs2ZrGe3O9", "space_group": "P6_3/m", "property": "orbital make-up of the electronic states", "method": {"name": "r²SCAN, with Löwdin's projections of the states", "program": "our DFT code", "known_error": "In our tests on 61 crystals, our DFT code and VASP agreed within 0.05 eV on a centre and 1 point on a share nine times in ten, but another choice of orbitals often changes a share by 10 to 60% of itself, and typically moves a centre by 0.1 eV, or by 0.3 for an early metal's d and 0.7 for a metal's p."}, "notes": ["Our DFT code projects the states on free atoms' orbitals, made orthogonal by Löwdin's method, and our own script averages over energy, so counts and shares are approximate.", "A shell's centre is the mean energy of the middle 80% of its filled states, over all its element's atoms, and its marks are the means around their 10% and 90% points. Its count includes its share of the bonds, so a formally empty shell has one too.", "What a shell has below the lowest energy that is counted, as in the 2s bands of N, O and F, is left out, so its count can be short.", "Energies are from the valence-band top, and states are counted down to −12 eV, or −17 for Cs 5p and Ge 4s. A shell may have gaps between its marks, so its centre is a mean and needn't be a level. Weight in a distant band can pull a mark far out, and the centre too.", "The shares of the highest filled and the lowest empty state are means over any states that are degenerate with them. Those within 0.3 eV can differ, since a flatter band nearby can outweigh that state.", "The empty d shell of Cs isn't projected on, so the other atoms' shares take in part of that weight.", "These states are calculated without spin–orbit coupling, which would split Cs 5p.", "The remaining notes are on the crystal's structure and ground state.", "The gap in r²SCAN is typically 20 to 30% too narrow, by our tests."], "caution": "Some of these results are doubtful; see the notes after them.", "structure": {"cell": {"a": 7.378, "c": 10.713}, "sites": [["Cs", "4f", "1/3", "2/3", 0.0591], ["Zr", "2b", 0, 0, 0], ["Ge", "6h", 0.3786, 0.1393, 0.25], ["O", "6h", 0.4932, 0.4154, 0.25], ["O", "12i", 0.0364, 0.7882, 0.612]], "relaxed_in": "r²SCAN", "starting_structure": "a guess, made by putting other elements into another crystal's structure, and relaxing or resizing it with learned potentials"}, "values": {"filled_shells": {"Cs 5p": {"electrons_per_atom": 5.9, "centre_eV": -6.01, "lower_mark_eV": -6.4, "upper_mark_eV": -5.1}, "Zr 4d": {"electrons_per_atom": 1.7, "centre_eV": -2.65, "lower_mark_eV": -5.2, "upper_mark_eV": -1.2}, "Ge 4s": {"electrons_per_atom": 0.5, "centre_eV": -6.97, "lower_mark_eV": -8.5, "upper_mark_eV": -4.7}, "Ge 4p": {"electrons_per_atom": 1.0, "centre_eV": -3.77, "lower_mark_eV": -6.1, "upper_mark_eV": -1.6}, "O 2p": {"electrons_per_atom": 5.0, "centre_eV": -1.86, "lower_mark_eV": -5.2, "upper_mark_eV": -0.3}}, "shares_within_0.3_eV_of_the_valence_band_top_percent": {"O 2p": 97, "the rest": 2}, "shares_within_0.3_eV_of_the_conduction_band_bottom_percent": {"Ge 4s": 21, "O 2p": 13, "Zr 4d": 7, "Ge 4p": 1, "the rest": 57}, "shares_of_the_highest_filled_state_percent": {"O 2p": 97, "Zr 4d": 1, "the rest": 2}, "shares_of_the_lowest_empty_state_percent": {"Ge 4s": 20, "O 2p": 11, "Zr 4d": 6, "the rest": 63}}, "ground_state": {"method": "r²SCAN", "program": "our DFT code", "energy_above_hull_meV_per_atom": 0, "magnetic_order": "none"}, "notes_on_the_results": {"notes": ["The highest energy at which Cs 5p holds most of the states is −5.71 eV, and the next band begins 0.20 eV above that.", "The rest of the states lies in shells that aren't named, such as most elements' outer s, or in no orbital, as between the atoms. At the conduction-band bottom it is so large that the named shells are a poor description. Most metals' empty p shells aren't projected on, so their neighbours' counts and shares take in part of that weight."]}, "run_times": {"this_property": ["Our DFT code, r²SCAN single point with density of states (30 atoms, 48 k-points, 486-point k-mesh for the density of states): 40 s on 16 vCPUs (Intel Xeon)."]}}